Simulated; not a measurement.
{"formula": "Sc6Pt2Ga", "space_group": "Immm", "property": "plasma frequency and Fermi velocity", "method": {"name": "r²SCAN", "program": "The DFT code and BoltzTraP2 26.3.1", "known_error": "In our tests on 28 metals, its plasma frequencies missed the measured ones by 13% in the median and were mostly too high, most of all in the magnets Fe and FeSn, at 1.7 and 2.6 times the measured."}, "notes": ["BoltzTraP2 interpolated the bands from 4913 irreducible k-points. The sums over the Fermi surface are at 300 K, without spin–orbit coupling. The plasma frequency is Drude's, unscreened. All electrons are taken to have one mean free path λ, which isn't calculated. Correlations that make electrons heavier are left out."], "structure": {"cell": {"a": 8.869, "b": 8.876, "c": 9.599}, "sites": [["Sc", "8l", 0, 0.3002, 0.2379], ["Sc", "8m", 0.2098, 0, 0.1687], ["Sc", "8n", 0.284, 0.3182, 0], ["Pt", "4g", 0, 0.1601, 0], ["Pt", "4i", 0, 0, 0.3586], ["Ga", "2b", 0, 0.5, 0.5], ["Ga", "2d", 0.5, 0, 0.5]], "relaxed_in": "r²SCAN", "starting_structure": "a guess, made by putting other elements into a known structure and scaling its cell"}, "values": {"plasma_frequency_eV": 1.58, "rms_fermi_velocity_1e5_m_per_s": 1.57, "resistivity_times_mean_free_path_1e-16_ohm_m2": 34.5, "lowest_plasma_frequency_eV": 1.36, "highest_plasma_frequency_eV": 1.78, "resistivity_times_mean_free_path_along_best_axis_1e-16_ohm_m2": 27.5, "resistivity_times_mean_free_path_along_worst_axis_1e-16_ohm_m2": 42.6}, "ground_state": {"method": "r²SCAN", "program": "dft", "energy_above_hull_meV_per_atom": 70, "magnetic_order": "none"}, "notes_on_the_results": {"notes": ["The plasma frequency is 1.78 eV along a, 1.55 along b and 1.36 along c, with a root mean square of 1.58. On their own k-mesh, these sums have 0.81 states per eV and atom at the Fermi level.", "The resistivity times λ is 27.5 × 10⁻¹⁶ Ω m² along a, 36.9 along b and 42.6 along c, with a harmonic mean of 34.5."]}, "run_times": {"this_property": ["r²SCAN single point with band energies, 16 runs (18 atoms, 5×5×5 k-mesh): from 14 s (bands at 38 k-points) to 2.1 min (bands at 983 k-points) on 16 vCPUs, summing to 16 min.", "BoltzTraP2, band interpolation and Boltzmann transport, 5 runs (18 atoms, 10 bands): from 4 s (38 irreducible k-points) to 20 s (1,728 irreducible k-points) on 4 vCPUs (AMD EPYC), summing to 40 s.", "BoltzTraP2, band interpolation and Boltzmann transport (18 atoms, 10 bands, 4,913 irreducible k-points): 82 s on 32 vCPUs (AMD EPYC).", "Together these used 5.1 vCPU-hours."]}}